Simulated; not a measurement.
{"material": "I4/mmm Rb₂CaH₄(001) on P-3m1 Bi₄GeTe₇(0001)", "family": "junctions of semiconductors and insulators", "design": {"substrate": "Bi4GeTe7", "film": "Rb2CaH4", "fit": 1}, "method": "Our DFT code. r²SCAN+rVV10 with PAW at 480 eV and a dipole correction, on two stoichiometric slabs that meet at one interface, in vacuum. A metal's slab is about 12 Å thick, and another's about 18 to 22 Å, or less in the densest crystals. The learned potential PET-MAD, with D3, thins the strained film, relaxes each slab's far face, and searches the placings of a few stored endings. It moves a magnetic metal, and some other magnets, only as a whole, and those thin as a usual metal does. For up to three pairs of endings, DFT then relaxes up to 6 Å on each side of the interface, with the rest of the film rigid, and the same atoms of each slab alone. The values are those of the pair with the highest work of separation less the cost of its two cuts, which is the potential's less what the bare slabs gain in DFT. Band edges are the unstrained bulk crystals' in HSE06, plus spin–orbit shifts from r²SCAN in VASP where an element is as heavy as Cu (in a magnet, only with Se, Br, Te or I). They are lined up by the atoms' potentials in each slab's middle, and followed to the interface along any field there. Where a metal's carriers enter r²SCAN's own bands, they are read just behind the relaxed atoms. The crystals were relaxed once beforehand in VASP's r²SCAN+rVV10, and PET-MAD ranked their faces.", "check_against_measurements": {"summary": "The valence offsets were compared with published measurements on 103 pairs, whatever face was measured, and the conduction offsets on 40, many of them derived from measured gaps. They were 0.91 and 0.93 eV off (root mean square). Half of the valence offsets were within 0.38 eV, but 19 missed by over 1 eV, and the worst by 3.9 eV. Sorted afterwards, those with a face that is said to be made neutral by a partly filled plane, or with a warning of a field, did no better than predicting no change, and those with a gap of over 6 eV were about 1.2 eV off. The work and the dipole are unchecked. About a fifth of the library was added after this comparison: most of its magnets, ordered alloys and semimetals, every crystal of over 24 atoms, and those with Pr, Nd or a noble gas.", "properties": {"valence offset": {"bar": "missed, with a mean error in a change of 0.92 eV, against a bar of 0.35 and 1.76 for predicting no change", "least_change_taken_as_resolved": "0.95 eV"}, "conduction offset": {"bar": "missed, with a mean error in a change of 0.70 eV, against a bar of 0.35 and 1.42 for predicting no change", "least_change_taken_as_resolved": "0.95 eV"}}}, "known_limit": "Our DFT code often warns that a k-mesh, which is shifted off Γ, lacks the crystal's symmetry. For 107 bulk crystals with that warning, the HSE06 gaps were within 0.1 eV of VASP's. Its effect on the slabs is untested.", "no_result": "The band edges of bulk Bi₄GeTe₇ couldn't be calculated, so no DFT was run on the interface. The electrons did not reach self-consistency.", "run_times": ["structure search with the learned potential PET-MAD and D3 (177 atoms): 174 s on 16 vCPUs (Intel Xeon).", "r²SCAN+rVV10 potentials and edges of a bulk crystal in our DFT code, 2 runs (7 to 12 atoms): 7 to 9 s each on 16 vCPUs (AMD EPYC).", "HSE06 band edges of a bulk crystal in our DFT code, 2 runs (7 to 12 atoms): 9 to 29 s each on 16 vCPUs (AMD EPYC, Intel Xeon)."]}